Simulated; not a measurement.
{"formula": "Nb10Ge6P", "space_group": "P-31m", "property": "Bader charges", "method": {"name": "r²SCAN, with Bader's analysis of the density", "program": "our DFT code", "known_error": "In our tests on over 100 crystals, our DFT code's and VASP's mean charges of an element differed by 0.01 e in the median, and by about 0.3 e at most, in perchlorates, where our DFT code's match a calculation with all the electrons."}, "notes": ["Sites are numbered by element in the order of the structure's list, and are given only where an element's atoms differ by 0.05 e or more.", "A Bader charge is not an oxidation state: in a salt it's usually smaller, and in an alloy it also counts how the atoms share the space.", "Our own script averages the atoms' charges, and gives any maximum of the density on a bond between two like atoms of a non-metal or metalloid to those atoms.", "Electrons between the atoms, as in an electride, count as an atom's unless the density has a maximum there."], "structure": {"cell": {"a": 7.782, "c": 5.347}, "sites": [["Nb", "2c", "1/3", "2/3", 0], ["Nb", "2d", "1/3", "2/3", 0.5], ["Nb", "6k", 0.256, 0, 0.2622], ["Ge", "6k", 0.3944, 0, 0.7494], ["P", "1a", 0, 0, 0]], "relaxed_in": "r²SCAN", "starting_structure": "a guess, made by putting other elements into another crystal's structure, and relaxing or resizing it with learned potentials"}, "values": {"mean_charges_e": {"Nb": 0.87, "Ge": -1.21, "P": -1.48}, "charges_of_unlike_sites_e": {"Nb1": 0.79, "Nb2": 0.76, "Nb3": 0.94}, "mean_basin_volumes_Å3": {"Nb": 15.1, "Ge": 18.6, "P": 17.4}}, "ground_state": {"method": "r²SCAN", "program": "our DFT code", "energy_above_hull_meV_per_atom": 0, "magnetic_order": "none"}, "run_times": {"this_property": ["Our DFT code, r²SCAN single point with Bader charges (17 atoms, 324 k-points): 19 s on 16 vCPUs (AMD EPYC)."]}}